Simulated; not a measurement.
{"reaction": "MoCl5 + SiH2I2 → MoCl4I + SiH2ClI", "what": "Exchange of ligands in the gas: Cl on Mo changes places with I on the Si of SiH2I2.", "about": "One reaction of two uncharged molecules in the gas. The first is a precursor for atomic layer or chemical vapour deposition, a fragment of one or the product of its earlier exchanges, and the other a co-reactant, etchant, by-product or radical that it may meet. Such reactions run where doses overlap, and are only analogues of those on a surface. The reaction was listed by rule, so the same pair may react faster in another way, and its molecules may never have been made. Each is taken as a monomer, though some, such as BH3 and many of Al's, dimerise. Formulas show which atoms are joined, and no multiple bonds.", "method": {"program": "PySCF 2.15.1, in Gaussian basis sets with density fitting. Elements beyond Kr have scalar-relativistic core potentials, and lighter ones no relativity.", "search": "The learned potential OrbMol-v2 searched each molecule's shapes, conformers and spins. It sought the path from random guesses with the bonds half made, and by drawing the free molecules together, and followed each saddle down on both sides. Isomers of one complex are taken to interconvert freely.", "structures": "The lowest few forms of each molecule and the lowest path's saddles were relaxed in ωB97X-D3(BJ), in def2-TZVP with def2-SVP on C and H. So were that path's intermediates, and the reactants' complex and the deepest one where the potential binds them by over 34 kJ/mol, in one whole spin. That functional also gave the harmonic vibrations (by finite differences), the dipoles, the Mayer bond orders and the Hirshfeld charges, whose free atoms are spherical, spin-restricted Hartree–Fock ones.", "energies": "Single points on those structures in def2-TZVPD, with no counterpoise correction. ωB97M-V is the main method, and each molecule has the spin that is lowest in it. Open shells are unrestricted, and so is a singlet saddle, pair's complex or molecule with a partly filled d shell, where ωB97X-D3(BJ) finds that lower. Those states were tested for stability only in that functional, from which the others start. The d⁰ molecules of Cr, Ru and Os were tested too, unless a doubt says otherwise, but are taken as open shells only where all four functionals prefer that by 8 kJ/mol or more, since exact exchange favours it. Other singlet molecules are restricted and untested. r²SCAN has no exact exchange, and usually puts barriers too low. Spin–orbit coupling is left out, but for the levels of free O, OH and halogen atoms, which are from separate first-order PBE0 runs in our DFT code.", "CCSD(T)": "On restricted Hartree–Fock orbitals with a frozen core, in def2-TZVPP, plus MP2's change on going to def2-QZVPP. It isn't extrapolated to a complete basis. Transition metals' outer s and p shells, and the d shells of Ga to Br and In to I, are correlated in these valence bases with no counterpoise correction, which overbinds their saddles and complexes (by up to 26 kJ/mol, or 39%, in a few tests in MP2).", "thermal_terms": "Ideal gases at 1 bar, of rigid rotors with unscaled harmonic vibrations, each in one conformer. The entropy of modes under about 100 cm⁻¹ is damped by Grimme's formula. All the methods share these terms.", "rates": "Transition-state theory from the free reactants over each saddle, with Eckart's tunnelling. That is in series with their meeting, as hard spheres 5 Å across, and with the products' parting, by detailed balance with such a meeting (or for a single product, with its falling apart at kT/h). They're forward rates, in the limit of high pressure, with any complex in a steady state. An error of 10 kJ/mol changes one eightfold at 300 °C. The shared entropies' error can be tenfold too, and isn't in the spread."}, "known_errors": ["Against measurements on small molecules, ωB97M-V missed three of our five marks. Its reaction enthalpies are off by 7 kJ/mol on average (8%) in 27 cases with no transition metal, which passed, and by 20 (24%) in 14 with one, which missed. Its 16 rates of abstraction are off threefold on average, which passed. Its 12 other rates are off twentyfold, and their changes between like cases by 106%, which missed. The worst are its only two of transition metals: Ti(NMe2)4 with NH3 is ten million times too slow, for no known reason, and Fe(CO)4 with H2, which changes spin, 20,000 times too fast. Its 20 activation energies are off by 7 kJ/mol (42%), which missed. In that order CCSD(T), which lacks that Ti case, is off by 6%, 16%, elevenfold, eightfold and 21%. Four more cases have no calculated rate. Nearly all the rates are of silanes and germanes, and none is of Mo, W, Ru, Rh or Ir, nor of an exchange between centres, a silylation, an addition to an oxo or a transfer of O.", "In 47 random cases with a rate, most of them small, a separate search from other random starts gave one over ten times higher in 1 (2%), by 300,000 times, and over ten times lower in 2.", "DFT refines only the potential's lowest saddle for a stage, unless that fails. "], "molecules": {"MoCl5": {"spin": "doublet", "reacting_bonds": ["Mo–Cl 2.28 Å, order 1.13"], "charges_e": ["Mo +0.65"], "dipole_D": 1.23, "symmetry_number": 2}, "SiH2I2": {"spin": "singlet", "reacting_bonds": ["Si–I 2.41 Å, order 1.18"], "charges_e": ["Si +0.24"], "dipole_D": 0.84, "symmetry_number": 2}, "MoCl4I": {"spin": "doublet", "reacting_bonds": ["Mo–I 2.54 Å, order 1.31"], "charges_e": ["Mo +0.59"], "dipole_D": 0.55, "symmetry_number": 2}, "SiH2ClI": {"spin": "singlet", "reacting_bonds": ["Si–Cl 2.04 Å, order 1.18"], "charges_e": ["Si +0.30"], "dipole_D": 1.06, "symmetry_number": 1}}, "reaction_enthalpy_at_298_K_kJ_mol": {"ωB97M-V": -23.1, "PW6B95-D3(BJ)": -28.1, "PBE0-D3(BJ)": -24.0, "r²SCAN-D4": -23.0, "CCSD(T)": -30.7, "range": "7.7 kJ/mol, 30% of their mean size", "signs": "agree"}, "of_which_zero_point_kJ_mol": 0.1, "reaction_entropy_at_298_K_J_mol_K": 5.7, "ωB97M-V_reaction_free_energy_at_1_bar_kJ_mol": {"100 °C": -25.1, "200 °C": -25.6, "300 °C": -26.0, "400 °C": -26.3}, "paths": [{"whole_spin": "doublet", "tries": 216, "path": "The lowest found. A lower one may exist.", "stages": [{"saddle_between": "the reactants' complex and the products' complex, by descents in DFT", "imaginary_mode_cm-1": "110i", "enthalpy_over_the_free_reactants_at_298_K_kJ_mol": {"ωB97M-V": 61.6, "PW6B95-D3(BJ)": 44.2, "PBE0-D3(BJ)": 48.2, "r²SCAN-D4": 59.1, "range": "17.4 kJ/mol, 33% of their mean size", "signs": "agree"}, "of_which_zero_point_kJ_mol": 2.9, "entropy_at_298_K_J_mol_K": -190.8, "parting": ["Mo–Cl 2.53 Å, order 0.58", "Si–I 2.73 Å, order 0.64"], "forming": ["Mo–I 2.76 Å, order 0.78", "Si–Cl 2.29 Å, order 0.71"], "charge_on_the_first_reactants_atoms_e": 0.03, "spin_on_them": 0.97, "structure_Å": "Mo 0.00 0.00 0.00; Cl -0.94 2.04 0.13; Cl -1.93 -1.11 0.28; Cl 0.65 -0.10 2.13; Cl -0.60 -0.18 -2.45; Cl 1.95 0.73 -0.82; I 0.98 -2.49 -0.67; Si -0.54 -2.42 -2.94; H -0.90 -1.95 -4.29; H -1.72 -2.90 -2.20; I 0.82 -4.31 -3.73"}]}], "rates": {"°C": [100, 200, 300, 400], "log10_rate_constant_cm3_per_molecule_and_s": {"ωB97M-V": [-25.1, -23.1, -21.8, -20.9], "PW6B95-D3(BJ)": [-22.6, -21.2, -20.3, -19.6], "PBE0-D3(BJ)": [-23.2, -21.7, -20.6, -19.9], "r²SCAN-D4": [-24.7, -22.9, -21.6, -20.7], "range": [2.5, 1.9, 1.5, 1.3]}, "ωB97M-V_log10_chance_per_collision": [-15.3, -13.5, -12.2, -11.3], "ωB97M-V_limited_at_300_°C_by": "a saddle", "ωB97M-V_tunnelling_factor_at_the_highest_saddle": [1.0, 1.0, 1.0, 1.0]}, "run_times": ["search over shapes, conformers and spins, with the learned potential OrbMol-v2, 4 runs (5 to 6 atoms): 13 to 25 s each on 4 vCPUs (AMD EPYC, Intel Xeon).", "ωB97X-D3(BJ) relaxations and vibrations, and single points in four functionals, in PySCF, 2 runs (6 atoms): 1,621 to 4,352 s each on 16 vCPUs (AMD EPYC).", "ωB97X-D3(BJ) relaxations and vibrations, and single points in four functionals, in PySCF, 2 runs (5 atoms): 95 to 118 s each on 4 vCPUs (AMD EPYC).", "search for a reaction's path, with the learned potential OrbMol-v2, 2 runs (11 atoms): 172 to 512 s each on 16 vCPUs (AMD EPYC, Intel Xeon).", "ωB97X-D3(BJ) saddle search and vibrations, and single points in four functionals, in PySCF (11 atoms): 10,397 s on 16 vCPUs (AMD EPYC).", "CCSD(T) in a triple-zeta basis, and MP2 in that and a quadruple-zeta one, in PySCF, 2 runs (6 atoms): 2,445 to 6,350 s each on 16 vCPUs (AMD EPYC).", "CCSD(T) in a triple-zeta basis, and MP2 in that and a quadruple-zeta one, in PySCF (5 atoms): 122 s on 8 vCPUs (AMD EPYC).", "CCSD(T) in a triple-zeta basis, and MP2 in that and a quadruple-zeta one, in PySCF (5 atoms): 82 s on 4 vCPUs (AMD EPYC)."]}